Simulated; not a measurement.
{"subject": "Diffusion of W along the Σ3 (110) twist boundary of Mo (bcc)", "series": ["Solutes and the host's own atoms diffusing along the Σ3 (110) twist boundary of Mo (bcc), in which the moving element changes", "Diffusion of W along grain boundaries of Mo (bcc), in which the boundary changes", "Diffusion of W along the Σ3 (110) twist boundary of metals, in which the host changes"], "method": "Plane-wave PAW r²SCAN, at a cutoff of 450 eV, with no spin–orbit coupling, zero-point energy, tunnelling or entropy. The periodic cell has 156 sites and one defect, 9.5 Å from its images. Its size is fixed, as are the atoms at its second boundary, 15.6 Å away on one side and 13.5 Å on the other side. The perfect crystal's cell has 128 sites, and meshes that are about as dense. A learned potential proposed the defect's forms and the hops between them, some of several atoms at once, within about 4.5 Å of the boundary. An optimiser of ours then relaxed on r²SCAN's forces the forms that might be lowest, and the forms and saddles of the lowest routes, aiming at 0.03 eV/Å, on 4 k-points and with a Gaussian smearing of 0.25 eV. Those runs had no spin. It passed by those of the host's hops that the potential, corrected by the case's DFT results, put about 0.3 eV or more under their route's top. Hops in which atoms pass from site to site in a ring round the cell were left out. Each relaxed hop was traced from end to end, in steps that move no atom by more than about 1 Å, so a short one may have no points but its ends and its top. No frequencies were calculated. Each energy is a single point on 23 k-points, with a search for lower electronic states, extrapolated from a smearing of 0.15 eV. There the program solves a few k-points and interpolates to the rest, and the search's trials take a coarser mesh. The other methods are such single points on r²SCAN's deciding structures, on 23 k-points, scaled to their own volume of Mo: PBEsol (330 eV, lengths × 0.9932) and RPBE (330 eV, lengths × 1.008). Lengths, charges and moments are r²SCAN's. A route is a chain of hops that carries W on without end, at least partly along the named direction, and its migration barrier is its highest point over that defect's lowest form. A guest and its vacancy or extra atom travel together, within about half the cell's width, so routes on which they part are left out. Each activation energy counts from the lowest state in its own cell, so where the boundary binds the mover it can have a higher one than the crystal and still carry more. An activation energy adds the cost of forming that defect from the lowest state of W in the same cell, with the host's atoms taken from or given to the perfect crystal.", "known_errors": "In random cases without a gap, a second search, twice as hard and on another potential, changed the easiest direction's value by 0.03 eV on average (2% of the mean value), and by over 0.1 eV in 4 of 32, and the other direction's by 0.02 eV on average (1% of the mean value), and by over 0.1 eV in 3 of 32. In tests, mostly of metals' grain boundaries, a new search in a cell of about twice the area changed the easiest direction's value by 0.15 eV on average (8% of the mean value), and by over 0.1 eV in 7 of 12, and the other direction's by 0.13 eV on average (6% of the mean value), and by over 0.1 eV in 3 of 11. One ordered boundary or interface at 0 K isn't a real one, which is more disordered and has many routes.", "lab_check": "This sort missed its lab check, of activation energies in metals. Differences between guests in one metal were off by 0.41 eV, or 148% of their measured size. Differences between metals' self-diffusion were off by 0.50 eV, or 54% of their measured size. Most guests' measurements are of the triple product, which includes segregation, and were compared with the route's top over the guest in the perfect crystal. The median of three of our higher-energy boundaries stood for a polycrystal. Each was taken in its easiest direction, though a real polycrystal needs the harder ones too.", "clean_boundary": {"method": "r²SCAN", "crystal": "bcc", "sigma": 3, "disorientation_deg": 60.0, "energy_J_m2": 0.673, "excess_volume_A": 0.07, "work_of_separation_J_m2": 5.39, "roomiest_hole_radius_A": 1.93, "roomiest_hole_radius_in_the_bulk_A": 1.76, "repeat_in_coincidence_cells": 1, "found_by": "A search of 2,604 trials on interatomic potentials, ranked by the learned PET-MAD, varied the grains' slide, the boundary's number of atoms and its repeat, at the crystal's composition. r²SCAN relaxed the lowest candidates, and this is the lowest of those that ended soundly, or the simplest that ties with it."}, "in_the_perfect_crystal": [{"defect": "W on a site", "searched": {"PET-MAD": {"starts": 5, "forms": 1}, "r²SCAN": {"forms": 1}}, "forms": [{"form": "A", "W": {"neighbours_A": {"Mo": [2.73, 2.73, 2.73, 2.73, 2.73, 2.73, 2.73, 2.73, 3.15, 3.15, 3.15, 3.15, 3.15, 3.15]}, "next_atom_beyond_those_A": 4.46, "Voronoi_volume_A3": 15.7, "from_the_nearest_Mo_site_A": 0.0, "Bader_charge_e": -0.18}, "over_the_lowest_form_eV": {"r²SCAN": 0.0}}], "lowest_form_over_the_lowest_state_of_W_here_eV": {"r²SCAN": 0.0, "PBEsol": 0.0, "RPBE": 0.0}}, {"defect": "W in place of Mo, with one Mo vacancy", "searched": {"PET-MAD": {"starts": 25, "forms": 6, "paths": 16}, "r²SCAN": {"forms": 6, "paths": 1}}, "forms": [{"form": "A", "W": {"neighbours_A": {"Mo": [2.71, 2.71, 2.71, 2.71, 2.75, 2.75, 2.75, 2.75, 3.14, 3.14, 3.14, 3.14, 3.18]}, "next_atom_beyond_those_A": 4.41, "Voronoi_volume_A3": 15.9, "from_the_nearest_Mo_site_A": 0.03, "Bader_charge_e": -0.25}, "emptiest_Mo_site_before_it_was_emptied": {"neighbours_A": {"Mo": [2.73, 2.73, 2.73, 2.73, 2.73, 2.73, 2.73, 2.73, 3.15, 3.15, 3.15, 3.15, 3.15, 3.15]}, "next_atom_beyond_those_A": 4.46, "Voronoi_volume_A3": 15.6}, "nearest_atom_to_that_site_now_A": 2.71, "W_to_that_A": 3.12, "over_the_lowest_form_eV": {"r²SCAN": 0.0}}, {"form": "B", "W": {"neighbours_A": {"Mo": [2.7, 2.71, 2.71, 2.73, 2.73, 2.73, 2.73, 3.12, 3.13, 3.13, 3.16, 3.16, 3.16]}, "next_atom_beyond_those_A": 4.43, "Voronoi_volume_A3": 17.1, "from_the_nearest_Mo_site_A": 0.02, "Bader_charge_e": -0.12}, "emptiest_Mo_site_before_it_was_emptied": {"neighbours_A": {"Mo": [2.73, 2.73, 2.73, 2.73, 2.73, 2.73, 2.73, 2.73, 3.15, 3.15, 3.15, 3.15, 3.15, 3.15]}, "next_atom_beyond_those_A": 4.46, "Voronoi_volume_A3": 15.6}, "nearest_atom_to_that_site_now_A": 2.7, "W_to_that_A": 2.71, "over_the_lowest_form_eV": {"r²SCAN": 0.05}}], "lowest_form_over_the_lowest_state_of_W_here_eV": {"r²SCAN": 3.06, "PBEsol": 2.97, "RPBE": 2.76}, "main_hops": [{"hop": 1, "between_forms": ["B", "B"], "atoms_that_move_A": [["W", 2.69]], "W_at_the_top": {"neighbours_A": {"Mo": [2.67, 2.67, 2.67, 2.67, 2.67, 2.67]}, "next_atom_beyond_those_A": 3.37, "Voronoi_volume_A3": 19.4, "Bader_charge_e": -0.01}, "top_over_its_two_ends_eV": {"r²SCAN": [1.6, 1.6]}, "top_over_the_lowest_form_eV": {"r²SCAN": 1.65}}], "lowest_route_in_any_direction": {"hops_in_a_repeat": 5, "repeat_A": 2.74, "highest_hop": 1, "migration_barrier_eV": {"r²SCAN": 1.65, "PBEsol": 1.5, "RPBE": 1.45}}}, {"defect": "W as an interstitial, or on a site beside an interstitial Mo atom", "not_calculated": "The learned potential put this defect's forms, and any routes that it found, over 1 eV above another's."}], "at_the_boundary": [{"defect": "W on a site", "searched": {"PET-MAD": {"starts": 28, "forms": 12}, "r²SCAN": {"forms": 12}}, "forms": [{"form": "A", "W": {"height_A": 3.38, "neighbours_A": {"Mo": [2.71, 2.72, 2.72, 2.72, 2.73, 2.73, 2.73, 2.73, 3.12, 3.12, 3.14, 3.14, 3.15, 3.15]}, "next_atom_beyond_those_A": 4.45, "Voronoi_volume_A3": 15.5, "from_the_nearest_Mo_site_A": 0.01, "Bader_charge_e": -0.14}, "over_the_lowest_form_eV": {"r²SCAN": 0.0}}, {"form": "B", "W": {"height_A": 1.2, "neighbours_A": {"Mo": [2.7, 2.71, 2.71, 2.71, 2.73, 2.73, 2.75, 2.81, 3.12, 3.14, 3.14, 3.15, 3.15]}, "next_atom_beyond_those_A": 3.78, "Voronoi_volume_A3": 15.9, "from_the_nearest_Mo_site_A": 0.01, "Bader_charge_e": -0.17}, "over_the_lowest_form_eV": {"r²SCAN": 0.05}}], "lowest_form_over_the_lowest_state_of_W_here_eV": {"r²SCAN": 0.0, "PBEsol": 0.0, "RPBE": 0.0}}, {"defect": "W in place of Mo, with one Mo vacancy", "searched": {"PET-MAD": {"starts": 292, "forms": 335, "paths": 1287}, "r²SCAN": {"forms": 86, "paths": 32, "further_tops_looked_at": 42}}, "forms": [{"form": "A", "W": {"height_A": 3.33, "neighbours_A": {"Mo": [2.69, 2.72, 2.72, 2.72, 2.74, 2.74, 2.75, 2.75, 3.14, 3.16, 3.16, 3.16, 3.16, 3.19]}, "next_atom_beyond_those_A": 4.42, "Voronoi_volume_A3": 15.7, "from_the_nearest_Mo_site_A": 0.05, "Bader_charge_e": -0.17}, "emptiest_Mo_site_before_it_was_emptied": {"height_A": 1.19, "neighbours_A": {"Mo": [2.7, 2.71, 2.71, 2.71, 2.73, 2.73, 2.74, 2.77, 3.13, 3.14, 3.15, 3.16, 3.22]}, "next_atom_beyond_those_A": 3.79, "Voronoi_volume_A3": 15.8}, "nearest_atom_to_that_site_now_A": 2.54, "W_to_that_A": 4.84, "over_the_lowest_form_eV": {"r²SCAN": 0.0}}, {"form": "B", "W": {"height_A": 1.07, "neighbours_A": {"Mo": [2.7, 2.72, 2.73, 2.73, 2.74, 2.75, 2.81, 3.09, 3.11, 3.18, 3.19, 3.19]}, "next_atom_beyond_those_A": 3.62, "Voronoi_volume_A3": 17.9, "from_the_nearest_Mo_site_A": 0.14, "Bader_charge_e": -0.12}, "emptiest_Mo_site_before_it_was_emptied": {"height_A": 1.17, "neighbours_A": {"Mo": [2.7, 2.7, 2.7, 2.71, 2.73, 2.73, 2.74, 2.77, 3.13, 3.14, 3.15, 3.16, 3.22]}, "next_atom_beyond_those_A": 3.8, "Voronoi_volume_A3": 15.8}, "nearest_atom_to_that_site_now_A": 2.56, "W_to_that_A": 2.56, "over_the_lowest_form_eV": {"r²SCAN": 0.06}}, {"form": "C", "W": {"height_A": 1.06, "neighbours_A": {"Mo": [2.69, 2.7, 2.72, 2.72, 2.74, 2.74, 2.75, 2.77, 3.11, 3.14, 3.15, 3.15, 3.16]}, "next_atom_beyond_those_A": 3.85, "Voronoi_volume_A3": 15.9, "from_the_nearest_Mo_site_A": 0.93, "Bader_charge_e": -0.15}, "emptiest_Mo_site_before_it_was_emptied": {"height_A": 1.19, "neighbours_A": {"Mo": [2.7, 2.7, 2.71, 2.71, 2.73, 2.73, 2.75, 2.8, 3.12, 3.14, 3.14, 3.15, 3.16]}, "next_atom_beyond_those_A": 3.8, "Voronoi_volume_A3": 15.8}, "nearest_atom_to_that_site_now_A": 1.84, "W_to_that_A": 3.75, "host_atoms_well_off_their_sites": 5, "over_the_lowest_form_eV": {"r²SCAN": 0.1}}, {"form": "D", "W": {"height_A": 1.03, "neighbours_A": {"Mo": [2.7, 2.7, 2.72, 2.74, 2.74, 2.75, 2.82, 3.11, 3.13, 3.19, 3.2, 3.2]}, "next_atom_beyond_those_A": 3.69, "Voronoi_volume_A3": 18.0, "from_the_nearest_Mo_site_A": 0.16, "Bader_charge_e": -0.12}, "emptiest_Mo_site_before_it_was_emptied": {"height_A": 1.19, "neighbours_A": {"Mo": [2.7, 2.7, 2.71, 2.71, 2.73, 2.73, 2.75, 2.8, 3.12, 3.14, 3.14, 3.15, 3.16]}, "next_atom_beyond_those_A": 3.8, "Voronoi_volume_A3": 15.8}, "nearest_atom_to_that_site_now_A": 2.54, "W_to_that_A": 2.54, "over_the_lowest_form_eV": {"r²SCAN": 0.1}}, {"form": "E", "W": {"height_A": 1.06, "neighbours_A": {"Mo": [2.66, 2.68, 2.69, 2.71, 2.74, 2.78, 2.78, 3.08, 3.13, 3.15, 3.18, 3.18]}, "next_atom_beyond_those_A": 3.76, "Voronoi_volume_A3": 17.4, "from_the_nearest_Mo_site_A": 0.92, "Bader_charge_e": -0.13}, "emptiest_Mo_site_before_it_was_emptied": {"height_A": 1.19, "neighbours_A": {"Mo": [2.7, 2.71, 2.71, 2.71, 2.73, 2.73, 2.74, 2.77, 3.13, 3.14, 3.15, 3.16, 3.22]}, "next_atom_beyond_those_A": 3.79, "Voronoi_volume_A3": 15.8}, "nearest_atom_to_that_site_now_A": 1.73, "W_to_that_A": 3.64, "host_atoms_well_off_their_sites": 4, "over_the_lowest_form_eV": {"r²SCAN": 0.11}}, {"form": "F", "W": {"height_A": 1.07, "neighbours_A": {"Mo": [2.67, 2.68, 2.7, 2.71, 2.73, 2.76, 2.76, 3.09, 3.11, 3.14, 3.18, 3.26]}, "next_atom_beyond_those_A": 3.65, "Voronoi_volume_A3": 17.5, "from_the_nearest_Mo_site_A": 1.0, "Bader_charge_e": -0.1}, "emptiest_Mo_site_before_it_was_emptied": {"height_A": 1.19, "neighbours_A": {"Mo": [2.7, 2.71, 2.71, 2.71, 2.73, 2.73, 2.74, 2.77, 3.13, 3.14, 3.15, 3.16, 3.22]}, "next_atom_beyond_those_A": 3.79, "Voronoi_volume_A3": 15.8}, "nearest_atom_to_that_site_now_A": 1.74, "W_to_that_A": 1.74, "host_atoms_well_off_their_sites": 5, "over_the_lowest_form_eV": {"r²SCAN": 0.12}}, {"form": "G", "W": {"height_A": 1.07, "neighbours_A": {"Mo": [2.67, 2.7, 2.7, 2.72, 2.74, 2.74, 2.78, 3.09, 3.11, 3.13, 3.16, 3.17]}, "next_atom_beyond_those_A": 3.86, "Voronoi_volume_A3": 17.4, "from_the_nearest_Mo_site_A": 0.92, "Bader_charge_e": -0.12}, "emptiest_Mo_site_before_it_was_emptied": {"height_A": 1.19, "neighbours_A": {"Mo": [2.7, 2.7, 2.71, 2.71, 2.73, 2.73, 2.75, 2.8, 3.12, 3.14, 3.14, 3.15, 3.16]}, "next_atom_beyond_those_A": 3.8, "Voronoi_volume_A3": 15.8}, "nearest_atom_to_that_site_now_A": 1.83, "W_to_that_A": 2.51, "host_atoms_well_off_their_sites": 5, "over_the_lowest_form_eV": {"r²SCAN": 0.14}}], "lowest_form_over_the_lowest_state_of_W_here_eV": {"r²SCAN": 2.72, "PBEsol": 2.7, "RPBE": 2.47}, "main_hops": [{"hop": 1, "between_forms": ["F", "E"], "atoms_that_move_A": [["W", 2.64]], "W_at_the_top": {"height_A": 1.17, "neighbours_A": {"Mo": [2.61, 2.66, 2.68, 2.81, 2.84, 2.86, 2.92, 3.0, 3.14]}, "next_atom_beyond_those_A": 3.41, "Voronoi_volume_A3": 18.8, "Bader_charge_e": -0.1}, "top_over_its_two_ends_eV": {"r²SCAN": [1.01, 1.02]}, "top_over_the_lowest_form_eV": {"r²SCAN": 1.13}}, {"hop": 2, "between_forms": ["one that isn't listed", "C"], "atoms_that_move_A": [["Mo", 2.62]], "Mo_at_the_top": {"height_A": 1.16, "neighbours_A": {"Mo": [2.61, 2.66, 2.69, 2.79, 2.81, 2.82, 2.98, 3.04, 3.15]}, "next_atom_beyond_those_A": 3.53, "Voronoi_volume_A3": 19.0, "Bader_charge_e": 0.07}, "top_over_the_lowest_form_eV": {"r²SCAN": 1.14}}, {"hop": 3, "between_forms": ["G", "one that isn't listed"], "atoms_that_move_A": [["Mo", 2.62]], "Mo_at_the_top": {"height_A": 1.16, "neighbours_A": {"Mo": [2.61, 2.65, 2.69, 2.82, 2.83, 2.99, 3.02, 3.14], "W": [2.79]}, "next_atom_beyond_those_A": 3.52, "Voronoi_volume_A3": 19.0, "Bader_charge_e": 0.08}, "top_over_the_lowest_form_eV": {"r²SCAN": 1.16}}, {"hop": 4, "between_forms": ["G", "C"], "atoms_that_move_A": [["Mo", 2.63]], "Mo_at_the_top": {"height_A": 1.17, "neighbours_A": {"Mo": [2.6, 2.65, 2.7, 2.79, 2.83, 2.83, 2.97, 3.16], "W": [3.01]}, "next_atom_beyond_those_A": 3.5, "Voronoi_volume_A3": 19.0, "Bader_charge_e": 0.08}, "top_over_its_two_ends_eV": {"r²SCAN": [1.05, 1.09]}, "top_over_the_lowest_form_eV": {"r²SCAN": 1.19}}, {"hop": 5, "between_forms": ["B", "D"], "atoms_that_move_A": [["W", 2.41]], "W_at_the_top": {"height_A": 0.09, "neighbours_A": {"Mo": [2.61, 2.63, 2.76, 2.77, 2.77, 2.89]}, "next_atom_beyond_those_A": 3.2, "Voronoi_volume_A3": 19.8, "Bader_charge_e": -0.0}, "top_over_its_two_ends_eV": {"r²SCAN": [1.35, 1.3]}, "top_over_the_lowest_form_eV": {"r²SCAN": 1.41}}, {"hop": 6, "between_forms": ["one that isn't listed", "one that isn't listed"], "atoms_that_move_A": [["W", 2.41]], "W_at_the_top": {"height_A": 0.13, "neighbours_A": {"Mo": [2.62, 2.63, 2.75, 2.76, 2.77, 2.88]}, "next_atom_beyond_those_A": 3.22, "Voronoi_volume_A3": 19.8, "Bader_charge_e": -0.0}, "top_over_the_lowest_form_eV": {"r²SCAN": 1.41}}], "lowest_route_along_[1-12]": {"hops_in_a_repeat": 22, "repeat_A": {"[1-12]": 7.72, "[1-1-1]": 0.0}, "highest_hop": 6, "migration_barrier_eV": {"r²SCAN": 1.41, "PBEsol": 1.23, "RPBE": 1.22}}, "lowest_route_along_[1-1-1]": {"highest_hop": 4, "migration_barrier_eV": {"r²SCAN": 1.19, "PBEsol": 1.09, "RPBE": 1.06}}}, {"defect": "W as an interstitial, or on a site beside an interstitial Mo atom", "not_calculated": "The learned potential put this defect's forms, and any routes that it found, over 1 eV above another's."}], "result": {"in the perfect crystal": {"carried_in_r²SCAN_by": "W in place of Mo, with one Mo vacancy", "activation_energy_eV": {"r²SCAN": 4.71, "PBEsol": 4.47, "RPBE": 4.21}}, "along [1-12]": {"carried_in_r²SCAN_by": "W in place of Mo, with one Mo vacancy", "activation_energy_eV": {"r²SCAN": 4.13, "PBEsol": 3.93, "RPBE": 3.69}}, "along [1-1-1]": {"carried_in_r²SCAN_by": "W in place of Mo, with one Mo vacancy", "activation_energy_eV": {"r²SCAN": 3.91, "PBEsol": 3.79, "RPBE": 3.53}}, "segregation_energy_eV_negative_if_bound": {"r²SCAN": 0.01, "PBEsol": 0.01, "RPBE": 0.01}, "easiest_top_over_the_lowest_state_in_the_perfect_crystal_eV": {"r²SCAN": 3.92, "PBEsol": 3.8, "RPBE": 3.54}, "easiest_direction_less_the_perfect_crystal_eV": {"r²SCAN": -0.8, "PBEsol": -0.68, "RPBE": -0.68}, "agreement": "The methods agree on the sign. In r²SCAN, PBEsol and RPBE the activation energy is lower along the boundary. They span 0.12 eV, or 15% of the largest.", "with_the_segregation_energy_counted": {"about": "That difference plus the segregation energy is the change in the activation energy of the flux of W, while it's dilute and in equilibrium with the perfect crystal. A strongly bound one soon fills its sites, and then gains less.", "easiest_direction_less_the_perfect_crystal_eV": {"r²SCAN": -0.79, "PBEsol": -0.67, "RPBE": -0.67}, "agreement": "The methods agree on the sign. In r²SCAN, PBEsol and RPBE that flux has a lower activation energy along the boundary. They span 0.12 eV, or 15% of the largest."}, "log10_rates": {"about": "The common logarithm of (kT/h) exp(−E/kT), per second, with that activation energy as E. The prefactor is assumed, and entropies and correlation are left out, so it may be off by a few powers of ten.", "at_100_C": {"easiest direction": {"r²SCAN": -39.9, "PBEsol": -38.3, "RPBE": -34.8, "spread": 5.1}, "perfect crystal": {"r²SCAN": -50.7, "PBEsol": -47.5, "RPBE": -44.0, "spread": 6.7}}, "at_400_C": {"easiest direction": {"r²SCAN": -16.1, "PBEsol": -15.2, "RPBE": -13.3, "spread": 2.8}, "perfect crystal": {"r²SCAN": -22.1, "PBEsol": -20.3, "RPBE": -18.4, "spread": 3.7}}}}, "structures": {"of": "W in place of Mo, with one Mo vacancy, at the boundary, relaxed in r²SCAN", "cell_A": [[7.7178, 5.4573, 0.0], [-7.7178, 5.4573, 0.0], [-1.2939, -1.0299, 29.1011]], "boundary_at_z_A": 14.55, "symbols": "Mo Mo Mo Mo Mo Mo Mo Mo Mo Mo Mo Mo Mo Mo Mo Mo Mo Mo Mo Mo Mo Mo Mo Mo Mo Mo Mo Mo Mo Mo Mo Mo Mo Mo Mo Mo Mo Mo Mo Mo Mo Mo Mo Mo Mo Mo Mo Mo Mo Mo Mo Mo Mo Mo Mo Mo Mo Mo Mo Mo Mo Mo Mo Mo Mo Mo Mo Mo Mo Mo Mo Mo Mo Mo Mo Mo Mo Mo Mo Mo Mo Mo Mo Mo Mo Mo Mo Mo Mo Mo Mo Mo Mo Mo Mo Mo Mo Mo Mo Mo Mo Mo Mo Mo Mo Mo Mo Mo Mo Mo Mo Mo Mo Mo Mo Mo Mo Mo Mo Mo Mo Mo Mo Mo Mo Mo Mo Mo Mo Mo Mo Mo Mo Mo Mo Mo Mo Mo Mo Mo Mo Mo Mo Mo Mo Mo Mo Mo Mo Mo Mo Mo Mo Mo W", "lowest_form_A": [[3.86, 1.38, 0.01], [6.44, 2.28, 0.08], [1.28, 0.44, 0.08], [3.84, 1.32, 26.81], [1.29, -0.52, 26.82], [6.42, 0.38, 26.88], [3.86, 4.11, 0.01], [6.44, 5.01, 0.08], [1.28, 3.16, 0.08], [3.84, 4.05, 26.81], [1.29, 2.2, 26.82], [6.42, 3.11, 26.88], [3.86, 6.83, 0.01], [6.44, 7.74, 0.08], [1.28, 5.89, 0.08], [3.84, 6.77, 26.81], [1.29, 4.93, 26.82], [6.42, 5.84, 26.88], [3.86, 9.56, 0.01], [6.44, 10.47, 0.08], [1.28, 8.62, 0.08], [3.84, 9.5, 26.81], [1.29, 7.66, 26.82], [6.42, 8.56, 26.88], [5.14, 0.46, 2.28], [2.57, 2.28, 2.28], [-0.0, 1.36, 2.29], [3.85, 1.37, 4.5], [1.28, 0.46, 4.51], [6.42, 2.28, 4.51], [5.13, 0.46, 6.74], [-0.01, 1.37, 6.74], [2.56, 2.28, 6.74], [1.27, 0.46, 8.98], [6.41, 2.28, 8.99], [3.84, 1.38, 8.98], [-0.01, 1.38, 11.19], [2.56, 2.29, 11.22], [6.43, -0.43, 13.4], [1.27, 0.45, 13.4], [3.85, 1.37, 13.49], [-0.0, 1.32, 15.68], [5.14, -0.47, 15.75], [2.61, 0.39, 15.77], [6.42, 0.4, 17.91], [1.29, -0.52, 17.93], [3.87, 1.29, 17.94], [0.0, 1.3, 20.14], [2.58, 0.39, 20.14], [5.15, -0.52, 20.16], [1.28, -0.52, 22.39], [3.86, 1.3, 22.38], [6.43, 0.39, 22.39], [2.57, 0.39, 24.6], [-0.01, 1.3, 24.62], [5.14, -0.52, 24.61], [5.14, 3.18, 2.28], [2.57, 5.01, 2.28], [-0.0, 4.09, 2.29], [3.85, 4.1, 4.5], [1.28, 3.18, 4.51], [6.42, 5.01, 4.51], [5.13, 3.19, 6.74], [-0.01, 4.1, 6.74], [2.56, 5.01, 6.74], [1.27, 3.19, 8.97], [6.42, 5.01, 8.98], [3.84, 4.1, 8.98], [-0.01, 4.11, 11.19], [2.55, 5.02, 11.2], [5.13, 3.19, 11.22], [6.37, 2.3, 13.52], [1.26, 3.18, 13.4], [3.82, 4.1, 13.46], [-0.0, 4.05, 15.69], [2.61, 3.08, 15.74], [6.43, 3.1, 17.91], [1.29, 2.21, 17.93], [3.89, 3.99, 17.91], [-0.0, 4.03, 20.14], [2.57, 3.12, 20.16], [5.15, 2.21, 20.15], [1.28, 2.2, 22.38], [3.86, 4.03, 22.39], [6.43, 3.12, 22.39], [2.57, 3.12, 24.6], [-0.0, 4.03, 24.61], [5.14, 2.2, 24.61], [5.14, 5.91, 2.28], [2.57, 7.74, 2.28], [-0.0, 6.82, 2.29], [3.85, 6.83, 4.5], [1.28, 5.91, 4.51], [6.42, 7.74, 4.51], [5.13, 5.92, 6.74], [-0.01, 6.83, 6.74], [2.56, 7.74, 6.75], [1.28, 5.92, 8.97], [6.42, 7.74, 8.97], [3.84, 6.83, 8.98], [-0.03, 6.83, 11.21], [2.55, 7.74, 11.21], [5.13, 5.92, 11.2], [6.42, 5.03, 13.41], [1.25, 5.92, 13.41], [3.85, 6.83, 13.45], [-0.01, 6.79, 15.66], [5.14, 4.9, 15.75], [2.59, 5.82, 15.76], [6.43, 5.84, 17.93], [1.29, 4.93, 17.93], [3.86, 6.75, 17.94], [0.0, 6.75, 20.15], [2.58, 5.83, 20.14], [5.15, 4.94, 20.15], [1.28, 4.93, 22.39], [3.86, 6.76, 22.38], [6.43, 5.84, 22.39], [2.57, 5.85, 24.6], [-0.0, 6.76, 24.61], [5.14, 4.93, 24.61], [5.14, 8.64, 2.28], [2.57, 10.46, 2.28], [-0.0, 9.55, 2.29], [3.85, 9.56, 4.5], [1.28, 8.64, 4.51], [6.42, 10.47, 4.51], [5.13, 8.65, 6.74], [-0.01, 9.56, 6.75], [2.56, 10.47, 6.74], [1.27, 8.64, 8.98], [6.42, 10.48, 8.98], [3.85, 9.56, 8.98], [-0.03, 9.55, 11.21], [2.56, 10.48, 11.21], [5.13, 8.65, 11.2], [6.43, 7.76, 13.39], [1.25, 8.64, 13.39], [3.85, 9.55, 13.47], [0.01, 9.5, 15.71], [5.14, 7.66, 15.73], [2.59, 8.55, 15.75], [6.44, 8.57, 17.93], [1.28, 7.67, 17.94], [3.87, 9.48, 17.94], [-0.0, 9.48, 20.14], [2.57, 8.57, 20.15], [5.15, 7.67, 20.16], [1.28, 7.66, 22.38], [3.86, 9.49, 22.38], [6.43, 8.57, 22.39], [2.57, 8.58, 24.6], [-0.0, 9.49, 24.61], [5.14, 7.66, 24.61], [5.12, 0.47, 11.22]], "top_of_the_easiest_route_A": [[3.86, 1.38, 0.01], [6.44, 2.28, 0.08], [1.28, 0.44, 0.08], [3.84, 1.32, 26.81], [1.29, -0.52, 26.82], [6.42, 0.38, 26.88], [3.86, 4.11, 0.01], [6.44, 5.01, 0.08], [1.28, 3.16, 0.08], [3.84, 4.05, 26.81], [1.29, 2.2, 26.82], [6.42, 3.11, 26.88], [3.86, 6.83, 0.01], [6.44, 7.74, 0.08], [1.28, 5.89, 0.08], [3.84, 6.77, 26.81], [1.29, 4.93, 26.82], [6.42, 5.84, 26.88], [3.86, 9.56, 0.01], [6.44, 10.47, 0.08], [1.28, 8.62, 0.08], [3.84, 9.5, 26.81], [1.29, 7.66, 26.82], [6.42, 8.56, 26.88], [5.15, 0.42, 2.28], [2.58, 2.24, 2.28], [0.0, 1.33, 2.29], [3.86, 1.3, 4.5], [1.3, 0.39, 4.51], [6.44, 2.21, 4.51], [5.16, 0.36, 6.75], [0.01, 1.27, 6.75], [2.59, 2.18, 6.74], [1.3, 0.33, 8.98], [6.45, 2.15, 8.98], [3.88, 1.24, 8.98], [0.02, 1.21, 11.22], [2.59, 2.11, 11.21], [5.17, 0.3, 11.2], [6.47, -0.63, 13.45], [1.32, 0.25, 13.46], [3.86, 1.13, 13.47], [0.06, 1.18, 15.65], [6.5, 0.53, 17.94], [1.31, -0.35, 17.93], [3.91, 1.42, 17.95], [0.02, 1.4, 20.16], [2.59, 0.49, 20.17], [5.18, -0.42, 20.16], [1.3, -0.45, 22.38], [3.88, 1.37, 22.38], [6.45, 0.46, 22.4], [2.58, 0.43, 24.61], [0.0, 1.34, 24.61], [5.15, -0.49, 24.62], [5.15, 3.15, 2.28], [2.58, 4.97, 2.28], [0.0, 4.06, 2.29], [3.87, 4.03, 4.5], [1.3, 3.12, 4.51], [6.44, 4.94, 4.51], [5.15, 3.09, 6.74], [0.01, 4.0, 6.74], [2.58, 4.91, 6.74], [1.3, 3.06, 8.98], [6.45, 4.88, 8.98], [3.88, 3.97, 8.98], [0.03, 3.95, 11.22], [2.59, 4.85, 11.21], [5.15, 3.01, 11.22], [6.45, 2.09, 13.44], [1.32, 3.0, 13.44], [3.87, 3.9, 13.43], [0.07, 3.96, 15.67], [5.16, 2.92, 15.64], [2.61, 2.04, 15.64], [6.48, 3.24, 17.98], [1.32, 2.36, 17.97], [3.88, 4.14, 17.92], [0.02, 4.13, 20.17], [2.6, 3.22, 20.17], [5.18, 2.31, 20.16], [1.3, 2.28, 22.39], [3.88, 4.1, 22.38], [6.45, 3.19, 22.39], [2.58, 3.16, 24.61], [0.0, 4.07, 24.62], [5.15, 2.24, 24.61], [5.15, 5.88, 2.28], [2.58, 7.7, 2.28], [0.0, 6.78, 2.29], [3.87, 6.76, 4.5], [1.3, 5.84, 4.51], [6.44, 7.67, 4.51], [5.16, 5.82, 6.74], [0.01, 6.73, 6.75], [2.59, 7.64, 6.74], [1.3, 5.79, 8.97], [6.45, 7.61, 8.98], [3.87, 6.7, 8.98], [0.02, 6.67, 11.21], [2.59, 7.58, 11.2], [5.16, 5.76, 11.22], [6.44, 4.83, 13.41], [1.33, 5.75, 13.45], [3.85, 6.66, 13.46], [0.09, 6.74, 15.69], [5.13, 5.67, 15.59], [2.6, 4.81, 15.62], [6.46, 5.98, 17.95], [1.32, 5.08, 17.98], [3.86, 6.9, 17.83], [0.04, 6.86, 20.16], [2.61, 5.96, 20.14], [5.16, 5.05, 20.14], [1.3, 5.01, 22.38], [3.87, 6.83, 22.37], [6.45, 5.91, 22.39], [2.58, 5.89, 24.6], [0.0, 6.8, 24.61], [5.15, 4.97, 24.61], [5.15, 8.6, 2.28], [2.58, 10.43, 2.28], [0.0, 9.51, 2.29], [3.87, 9.49, 4.5], [1.29, 8.57, 4.51], [6.44, 10.4, 4.51], [5.16, 8.54, 6.74], [0.01, 9.46, 6.74], [2.58, 10.36, 6.74], [1.3, 8.51, 8.98], [6.45, 10.34, 8.98], [3.88, 9.43, 8.97], [0.02, 9.4, 11.21], [2.59, 10.31, 11.2], [5.17, 8.49, 11.21], [6.48, 7.54, 13.42], [1.29, 8.48, 13.42], [3.91, 9.33, 13.39], [-0.06, 9.41, 15.67], [5.22, 8.33, 15.64], [2.65, 9.41, 15.72], [6.47, 8.72, 17.95], [1.37, 7.8, 17.87], [3.91, 9.66, 17.97], [0.04, 9.58, 20.15], [2.6, 8.68, 20.13], [5.16, 7.77, 20.14], [1.3, 7.74, 22.38], [3.88, 9.56, 22.38], [6.44, 8.64, 22.4], [2.58, 8.61, 24.6], [0.0, 9.52, 24.61], [5.15, 7.7, 24.61], [5.14, 0.17, 15.64]]}, "run_times": ["search for forms and paths on the learned potential PET-MAD, 21 runs (127 to 156 atoms): 2 to 3,818 s each on 8 vCPUs (AMD EPYC, Intel Xeon).", "search for forms and paths on the learned potential PET-MAD, 2 runs (155 to 157 atoms): 4,602 to 7,742 s each on 16 vCPUs (AMD EPYC, Intel Xeon).", "force constants on the learned potential PET-MAD, from which DFT's optimiser starts, 33 runs (155 to 156 atoms): 45 to 299 s each on 8 vCPUs (AMD EPYC, Intel Xeon).", "r²SCAN relaxations of forms, paths and saddles in the DFT code, 34 runs (155 to 156 atoms): 13 to 261 s each on one H100.", "r²SCAN single point, with a search for lower electronic states, in the DFT code, 19 runs (127 to 156 atoms): 32 to 75 s each on one H100.", "PBEsol stresses of the perfect crystal, for its lattice, in the DFT code (1 atoms): 5 s on 16 vCPUs (AMD EPYC).", "PBEsol single point, with a search for lower electronic states, in the DFT code, 12 runs (127 to 156 atoms): 22 to 33 s each on one H100.", "RPBE stresses of the perfect crystal, for its lattice, in the DFT code (1 atoms): 4 s on 16 vCPUs (AMD EPYC).", "RPBE single point, with a search for lower electronic states, in the DFT code, 12 runs (127 to 156 atoms): 16 to 34 s each on one H100.", "r²SCAN single point, with a search for lower electronic states, in the DFT code (156 atoms): 59 s on one H200.", "r²SCAN relaxations of forms, paths and saddles in the DFT code, 7 runs (127 to 128 atoms): 433 to 1,752 s each on 8 vCPUs (Intel Xeon).", "r²SCAN single point, with a search for lower electronic states, in the DFT code (128 atoms): 265 s on 16 vCPUs (AMD EPYC).", "PBEsol single point, with a search for lower electronic states, in the DFT code (128 atoms): 200 s on 16 vCPUs (AMD EPYC).", "RPBE single point, with a search for lower electronic states, in the DFT code (128 atoms): 136 s on 16 vCPUs (AMD EPYC)."]}